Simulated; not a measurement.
{"material": "P6₃/mmc Ti(0001) on I4₁/a HfGeO₄(001)", "family": "metals on semiconductors and insulators", "design": {"substrate": "HfGeO4", "film": "Ti", "fit": 1}, "method": "One abrupt interface between two stoichiometric slabs in vacuum, at 0 K, with the film strained to the substrate. Indices are on the axes of each space group's standard setting. Each crystal was relaxed beforehand in r²SCAN+rVV10 in VASP. The learned potential PET-MAD ranked its faces and endings, and with D3 chose the arrangement, and but for magnetic metals and some other magnets set the film's thinning and inner displacements and each slab's far face, which DFT holds as they are. r²SCAN+rVV10 in our DFT code (PAW, 480 eV, dipole correction) relaxed up to 6 Å on each side of the interface, and the same atoms of each slab alone, for up to three pairs of endings. The values are those of the pair with the highest work of separation less the cost of its two cuts, which is the potential's less what the bare slabs gain in DFT. Band edges are those of the unstrained bulk crystals in HSE06, plus any spin–orbit shift from r²SCAN in VASP, lined up by the atoms' potentials in each slab's middle, and followed to the interface along any field there.", "check_against_measurements": {"summary": "The barriers were compared with published measurements on 249 pairs, whatever face was measured and with a pair's two barriers related by its measured gap, and were 0.45 eV off for electrons and 0.53 for holes (root mean square), with the largest misses on wide gaps. Their differences between two substrates under one metal beat predicting none, though for electrons only narrowly without the gaps of over 5 eV, but those between two metals on one substrate didn't: they were 0.44 eV off against 0.38, though 70% of those measured at 0.2 eV or more had the right sign. The works were compared with those of 62 pairs, mostly from liquid drops on ceramics or glass and then raised by 28% (the median by which the solid metals' calculated surface energies exceed their liquids' measured surface tensions), and were 0.76 J/m² too high on average, most of all on nitrides, SiC and diamond, and their differences were worse than predicting none (1.04 against 0.54 J/m²). The dipole is unchecked. Where two metals' barriers were calculated to differ by 0.65 eV or more, the measured difference was typically a third of that, so a ranking of metals is the calculation's, and may not hold in real contacts. The 25 electron barriers that were calculated at 0.6 eV or less, with 1.5 eV or more for holes, were 0.5 eV too low on average. About a fifth of the library was added after this comparison: most of its magnets, ordered alloys and semimetals, every crystal of over 24 atoms, and those with Pr, Nd or a noble gas. Eleven electron barriers with those metals, seven of them Cr's, were then 0.77 eV off, or 0.43 without Cr on BN, which was 2.2 eV too low. Three more were stopped unfinished.", "properties": {"electron barrier": {"bar": "missed, with an error in a change of substrate of 0.63 eV, against a bar of 0.40 and 1.31 for predicting no change", "least_change_taken_as_resolved": "0.65 eV"}, "hole barrier": {"bar": "missed, with an error in a change of substrate of 0.80 eV, against a bar of 0.40 and 1.71 for predicting no change", "least_change_taken_as_resolved": "0.8 eV"}}, "failed": {"a barrier's change between two metals on one substrate": "an error of 0.44 eV, against a bar of 0.40 and 0.38 for predicting no change", "work of separation": "an error in a change of 1.04 J/m², against a bar of 0.45 and 0.54 for predicting no change"}}, "known_limit": "Against measurements of liquid metals on crystals with a gap, this method's works of separation did worse than predicting no change. They are those of ideal, clean faces, and can be many times the measured ones, above all on diamond, SiC and nitrides. Our DFT code often warns that a k-mesh, which is shifted off Γ, lacks the crystal's symmetry. For 107 bulk crystals with that warning, the HSE06 gaps were within 0.1 eV of VASP's. Its effect on the slabs is untested.", "warnings": ["Nothing tests how far the two crystals would react in time, or whether this interface could be grown. Other faces, endings or oxygen contents can give very different values."], "caution": "Some of these results are doubtful; see the notes after them.", "substrate": {"formula": "HfGeO4", "space_group": "I4_1/a", "lattice_lengths_A": [4.846, 4.846, 10.453], "face": "(001)", "cells_in_the_ending": 1, "outer_planes_before_relaxing": "O₂, HfGe at 0.9 Å, O₂ at 1.7 Å, O₂ at 2.6 Å", "on_the_relaxed_bare_face": "each element's outermost atom lies at a depth of 0.0 Å for O, 0.7 Å for Ge and 1.0 Å for Hf", "hse06_gap_eV": 6.24, "r2scan_rvv10_gap_without_spin_orbit_coupling_eV": 5.04, "spin_orbit_coupling_included": true, "bare_ionisation_energy_eV": 8.94, "bare_electron_affinity_eV": 2.69}, "film": {"formula": "Ti", "space_group": "P6_3/mmc", "lattice_lengths_A": [2.93, 2.93, 4.638], "face": "(0001)", "cells_in_the_ending": 1, "outer_planes_before_relaxing": "Ti, Ti at 2.3 Å", "note": "The lattice lengths are the unstrained crystal's, and the bare levels the strained film's.", "bare_work_function_eV": 4.81}, "fit": "10 cells of Ti(0001) on 3 of HfGeO₄(001), with [1-100] along [100], in 70.4 Å² and 176 atoms; the film is strained by −0.8% and −4.5% in the plane and +1.6% along its normal", "values": {"electron_barrier_eV": 1.73, "hole_barrier_eV": 4.52, "work_of_separation_J_per_m2": 4.19, "shortest_distance_across_A": 1.94, "interface_dipole_eV": 0.39}, "standard_errors": {}, "definitions": {"electron_barrier_eV": "The substrate's conduction edge less the Fermi level.", "hole_barrier_eV": "The Fermi level less the substrate's valence edge.", "work_of_separation_J_per_m2": "The energy to part the interface into two relaxed slabs, with the film still strained.", "shortest_distance_across_A": "The shortest distance between an atom of the substrate and one of the film.", "interface_dipole_eV": "How far joining raises the film's levels against the substrate's, from where a common vacuum level puts them."}, "search": ["the learned potential PET-MAD, with D3's dispersion, relaxed 32 placings, and has a work of separation of 4.39 J/m² for this one", "HfGeO₄ ends, before relaxing and in one cell of its face, in O₂, HfGe at 0.9 Å, O₂ at 1.7 Å, O₂ at 2.6 Å", "Ti ends, before relaxing and in one cell of its face, in Ti, Ti at 2.3 Å"], "other_endings": [], "bonding": "shortest distance across 1.94 Å (Ti–O, the film's atom first); contacts within 1.17 times their covalent radii and 0.7 Å of both atoms' shortest: Ti–O 25.6 per nm² at 1.94–2.40 Å, Ti–Ge 1.4 per nm² at 2.44 Å", "structure": {"cell_A": [[4.846, 0.0, 0.0], [0.0, 14.537, 0.0], [0.0, 0.0, 43.2]], "symbols": "O O Hf Ge O O O O Hf Ge O O O O Hf Ge O O O O Hf Ge O O O O Hf Ge O O O O Hf Ge O O O O Hf Ge O O O O Hf Ge O O O O Hf Ge O O O O Hf Ge O O O O Hf Ge O O O O Hf Ge O O O O Hf Ge O O O O Hf Ge O O O O Hf Ge O O O O Hf Ge O O O O Hf Ge O O O O Hf Ge O O O O Hf Ge O O O O Hf Ge O O O O Hf Ge O O Ti Ti Ti Ti Ti Ti Ti Ti Ti Ti Ti Ti Ti Ti Ti Ti Ti Ti Ti Ti Ti Ti Ti Ti Ti Ti Ti Ti Ti Ti Ti Ti Ti Ti Ti Ti Ti Ti Ti Ti Ti Ti Ti Ti Ti Ti Ti Ti Ti Ti", "substrate_atoms": 126, "positions_from_the_learned_potential_A": [[3.8, 3.6, 7.36], [1.05, 1.24, 7.36], [2.42, 2.42, 8.34], [0.0, 14.53, 8.08], [3.6, 0.88, 9.03], [1.24, 3.97, 9.03], [1.32, 1.58, 10.05], [3.52, 3.27, 10.05], [2.42, 14.54, 10.86], [4.85, 2.42, 10.87], [0.84, 3.73, 11.72], [4.0, 1.12, 11.72], [1.58, 1.12, 12.63], [3.26, 3.72, 12.63], [0.0, 0.0, 13.5], [2.42, 2.42, 13.5], [1.12, 3.26, 14.36], [3.72, 1.58, 14.36], [3.72, 4.01, 15.25], [1.12, 0.84, 15.25], [0.0, 2.42, 16.11], [2.42, 0.0, 16.11], [3.26, 1.3, 16.97], [1.58, 3.54, 16.97], [4.01, 3.54, 17.86], [0.84, 1.3, 17.86], [2.42, 2.42, 18.72], [0.0, 0.0, 18.72], [3.55, 0.84, 19.6], [1.27, 4.0, 19.64], [1.35, 1.61, 20.49], [3.53, 3.27, 20.52], [2.45, 0.05, 21.35], [0.04, 2.46, 21.28], [0.82, 3.72, 22.25], [4.15, 1.06, 22.1], [1.74, 1.15, 23.14], [3.26, 3.6, 23.2], [0.09, 0.15, 23.83], [2.94, 2.08, 24.31], [0.83, 4.11, 25.43], [0.78, 1.17, 25.51], [3.8, 8.45, 7.36], [1.05, 6.09, 7.36], [2.42, 7.27, 8.34], [0.0, 4.84, 8.08], [3.6, 5.72, 9.03], [1.24, 8.81, 9.03], [1.32, 6.42, 10.05], [3.52, 8.11, 10.05], [2.42, 4.84, 10.86], [4.85, 7.27, 10.87], [0.84, 8.58, 11.72], [4.0, 5.96, 11.72], [1.58, 5.97, 12.63], [3.26, 8.57, 12.63], [0.0, 4.85, 13.5], [2.42, 7.27, 13.5], [1.12, 8.11, 14.36], [3.72, 6.43, 14.36], [3.72, 8.85, 15.25], [1.12, 5.68, 15.25], [0.0, 7.27, 16.11], [2.42, 4.85, 16.11], [3.26, 6.15, 16.97], [1.58, 8.39, 16.97], [4.01, 8.39, 17.86], [0.84, 6.15, 17.86], [2.42, 7.27, 18.72], [0.0, 4.85, 18.72], [3.59, 5.7, 19.65], [1.28, 8.84, 19.6], [1.33, 6.4, 20.52], [3.51, 8.11, 20.44], [2.4, 4.82, 21.4], [4.79, 7.21, 21.22], [0.74, 8.55, 22.09], [3.95, 6.01, 22.21], [1.57, 6.02, 23.26], [3.11, 8.55, 23.06], [4.74, 4.88, 23.77], [2.0, 7.54, 24.26], [0.61, 10.16, 25.53], [3.44, 5.47, 25.37], [3.8, 13.3, 7.36], [1.05, 10.93, 7.36], [2.42, 12.11, 8.34], [0.0, 9.69, 8.08], [3.6, 10.57, 9.03], [1.24, 13.66, 9.03], [1.32, 11.27, 10.05], [3.52, 12.96, 10.05], [2.42, 9.69, 10.86], [4.85, 12.11, 10.87], [0.84, 13.42, 11.72], [4.0, 10.81, 11.72], [1.58, 10.81, 12.63], [3.26, 13.42, 12.63], [0.0, 9.69, 13.5], [2.42, 12.11, 13.5], [1.12, 12.95, 14.36], [3.72, 11.28, 14.36], [3.72, 13.7, 15.25], [1.12, 10.53, 15.25], [0.0, 12.11, 16.11], [2.42, 9.69, 16.11], [3.26, 10.99, 16.97], [1.58, 13.24, 16.97], [4.01, 13.24, 17.86], [0.84, 10.99, 17.86], [2.42, 12.11, 18.72], [0.0, 9.69, 18.72], [3.57, 10.54, 19.64], [1.28, 13.7, 19.65], [1.29, 11.27, 20.49], [3.55, 12.97, 20.54], [2.4, 9.67, 21.31], [4.85, 12.1, 21.34], [0.96, 13.27, 22.33], [3.94, 10.88, 22.28], [1.53, 10.77, 23.1], [3.31, 13.43, 23.24], [4.78, 9.51, 23.72], [2.2, 12.21, 23.84], [0.96, 13.02, 25.02], [3.14, 11.5, 25.28], [1.55, 8.52, 35.84], [2.31, 7.07, 33.63], [1.58, 8.53, 31.24], [2.35, 7.08, 28.78], [1.43, 8.53, 26.44], [1.55, 11.43, 35.84], [2.31, 9.98, 33.63], [1.58, 11.43, 31.24], [2.23, 9.94, 28.91], [1.53, 11.47, 26.66], [3.98, 9.98, 35.84], [4.73, 8.52, 33.63], [4.0, 9.98, 31.24], [4.72, 8.52, 28.87], [3.88, 10.02, 26.7], [1.55, 14.34, 35.84], [2.31, 12.88, 33.63], [1.58, 14.34, 31.24], [2.36, 12.87, 28.85], [1.68, 14.36, 26.61], [3.98, 12.88, 35.84], [4.73, 11.43, 33.63], [4.0, 12.89, 31.24], [4.69, 11.43, 28.89], [4.07, 12.87, 26.49], [1.55, 2.71, 35.84], [2.31, 1.25, 33.63], [1.58, 2.71, 31.24], [2.33, 1.26, 28.92], [1.59, 2.67, 26.59], [3.98, 1.25, 35.84], [4.73, 14.34, 33.63], [4.0, 1.26, 31.24], [4.77, 14.3, 28.82], [3.98, 1.25, 26.57], [1.55, 5.62, 35.84], [2.31, 4.16, 33.63], [1.58, 5.62, 31.24], [2.3, 4.18, 28.86], [1.71, 5.56, 26.51], [3.98, 4.16, 35.84], [4.73, 2.71, 33.63], [4.0, 4.17, 31.24], [4.76, 2.68, 28.9], [4.07, 4.15, 26.71], [3.98, 7.07, 35.84], [4.73, 5.62, 33.63], [4.0, 7.07, 31.24], [4.78, 5.68, 28.78], [3.97, 7.13, 26.42]], "relaxed_positions_A": [[3.8, 3.6, 7.36], [1.05, 1.24, 7.36], [2.42, 2.42, 8.34], [0.0, 14.53, 8.08], [3.6, 0.88, 9.03], [1.24, 3.97, 9.03], [1.32, 1.58, 10.05], [3.52, 3.27, 10.05], [2.42, 14.54, 10.86], [4.85, 2.42, 10.87], [0.84, 3.73, 11.72], [4.0, 1.12, 11.72], [1.58, 1.12, 12.63], [3.26, 3.72, 12.63], [0.0, 0.0, 13.5], [2.42, 2.42, 13.5], [1.12, 3.26, 14.36], [3.72, 1.58, 14.36], [3.72, 4.01, 15.25], [1.12, 0.84, 15.25], [0.0, 2.42, 16.11], [2.42, 0.0, 16.11], [3.26, 1.3, 16.97], [1.58, 3.54, 16.97], [4.01, 3.54, 17.86], [0.84, 1.3, 17.86], [2.42, 2.42, 18.72], [0.0, 0.0, 18.72], [3.53, 0.83, 19.56], [1.3, 4.01, 19.6], [1.32, 1.62, 20.47], [3.56, 3.28, 20.5], [2.43, 0.04, 21.36], [0.03, 2.46, 21.35], [0.86, 3.73, 22.25], [4.12, 1.03, 22.08], [1.7, 1.15, 23.11], [3.33, 3.6, 23.17], [0.06, 0.11, 23.86], [2.92, 2.06, 24.27], [0.82, 4.09, 25.43], [0.79, 1.16, 25.49], [3.8, 8.45, 7.36], [1.05, 6.09, 7.36], [2.42, 7.27, 8.34], [0.0, 4.84, 8.08], [3.6, 5.72, 9.03], [1.24, 8.81, 9.03], [1.32, 6.42, 10.05], [3.52, 8.11, 10.05], [2.42, 4.84, 10.86], [4.85, 7.27, 10.87], [0.84, 8.58, 11.72], [4.0, 5.96, 11.72], [1.58, 5.97, 12.63], [3.26, 8.57, 12.63], [0.0, 4.85, 13.5], [2.42, 7.27, 13.5], [1.12, 8.11, 14.36], [3.72, 6.43, 14.36], [3.72, 8.85, 15.25], [1.12, 5.68, 15.25], [0.0, 7.27, 16.11], [2.42, 4.85, 16.11], [3.26, 6.15, 16.97], [1.58, 8.39, 16.97], [4.01, 8.39, 17.86], [0.84, 6.15, 17.86], [2.42, 7.27, 18.72], [0.0, 4.85, 18.72], [3.57, 5.7, 19.61], [1.29, 8.84, 19.56], [1.31, 6.41, 20.49], [3.53, 8.12, 20.42], [2.42, 4.83, 21.41], [4.81, 7.24, 21.24], [0.75, 8.59, 22.07], [3.97, 6.02, 22.19], [1.6, 6.01, 23.19], [3.13, 8.55, 23.03], [4.76, 4.92, 23.81], [1.97, 7.52, 24.24], [0.7, 10.13, 25.53], [3.44, 5.43, 25.37], [3.8, 13.3, 7.36], [1.05, 10.93, 7.36], [2.42, 12.11, 8.34], [0.0, 9.69, 8.08], [3.6, 10.57, 9.03], [1.24, 13.66, 9.03], [1.32, 11.27, 10.05], [3.52, 12.96, 10.05], [2.42, 9.69, 10.86], [4.85, 12.11, 10.87], [0.84, 13.42, 11.72], [4.0, 10.81, 11.72], [1.58, 10.81, 12.63], [3.26, 13.42, 12.63], [0.0, 9.69, 13.5], [2.42, 12.11, 13.5], [1.12, 12.95, 14.36], [3.72, 11.28, 14.36], [3.72, 13.7, 15.25], [1.12, 10.53, 15.25], [0.0, 12.11, 16.11], [2.42, 9.69, 16.11], [3.26, 10.99, 16.97], [1.58, 13.24, 16.97], [4.01, 13.24, 17.86], [0.84, 10.99, 17.86], [2.42, 12.11, 18.72], [0.0, 9.69, 18.72], [3.55, 10.53, 19.59], [1.28, 13.7, 19.61], [1.27, 11.26, 20.47], [3.55, 12.97, 20.5], [2.41, 9.67, 21.33], [4.84, 12.11, 21.35], [0.92, 13.31, 22.28], [3.94, 10.87, 22.25], [1.52, 10.81, 23.1], [3.28, 13.4, 23.18], [4.78, 9.52, 23.75], [2.25, 12.19, 23.91], [1.01, 12.99, 25.01], [3.24, 11.46, 25.25], [1.59, 8.48, 35.89], [2.34, 7.03, 33.68], [1.62, 8.49, 31.29], [2.38, 7.06, 28.84], [1.46, 8.47, 26.42], [1.59, 11.39, 35.89], [2.34, 9.94, 33.68], [1.62, 11.39, 31.29], [2.28, 9.91, 28.9], [1.6, 11.41, 26.69], [4.01, 9.94, 35.89], [4.77, 8.48, 33.68], [4.04, 9.94, 31.29], [4.77, 8.45, 28.9], [3.97, 9.97, 26.74], [1.59, 14.3, 35.89], [2.34, 12.84, 33.68], [1.62, 14.3, 31.29], [2.37, 12.84, 28.89], [1.67, 14.32, 26.64], [4.01, 12.84, 35.89], [4.77, 11.39, 33.68], [4.04, 12.85, 31.29], [4.76, 11.41, 28.91], [4.07, 12.86, 26.61], [1.59, 2.67, 35.89], [2.34, 1.21, 33.68], [1.62, 2.67, 31.29], [2.36, 1.23, 28.93], [1.6, 2.64, 26.59], [4.01, 1.21, 35.89], [4.77, 14.3, 33.68], [4.04, 1.22, 31.29], [4.79, 14.29, 28.88], [4.01, 1.2, 26.63], [1.59, 5.57, 35.89], [2.34, 4.12, 33.68], [1.62, 5.58, 31.29], [2.31, 4.13, 28.88], [1.69, 5.56, 26.57], [4.01, 4.12, 35.89], [4.77, 2.67, 33.68], [4.04, 4.13, 31.29], [4.8, 2.64, 28.91], [4.07, 4.12, 26.73], [4.01, 7.03, 35.89], [4.77, 5.57, 33.68], [4.04, 7.03, 31.29], [4.78, 5.66, 28.82], [3.95, 7.08, 26.46]], "largest_force_eV_per_A": 0.062}, "notes_on_the_results": {"warnings": ["The joined cell has rearranged, moving an atom of O in HfGeO₄ by 2.2 Å, and another search could end elsewhere.", "The crystals have begun to react or mix, and the values include that. These atoms have lost at least half of their shortest bonds to their own crystal, and are bonded to the other: 2 Ge of HfGeO₄ (from O to Ti) and 4 O of HfGeO₄ (from Ge to Ti)."]}, "run_times": ["structure search with the learned potential PET-MAD and D3 (176 atoms): 429 s on 16 vCPUs (AMD EPYC).", "r²SCAN+rVV10 potentials and edges of a bulk crystal in our DFT code (12 atoms): 6 s on 16 vCPUs (AMD EPYC).", "HSE06 band edges of a bulk crystal in our DFT code (12 atoms): 11 s on 16 vCPUs (AMD EPYC).", "r²SCAN+rVV10 relaxation of a slab in our DFT code, 3 runs (50 to 176 atoms): 126 to 2,203 s each on 16 vCPUs (Intel Xeon).", "r²SCAN+rVV10 single point of a slab in our DFT code, 3 runs (50 to 176 atoms): 72 to 790 s each on 16 vCPUs (Intel Xeon)."]}